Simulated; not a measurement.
{"formula": "Cs2InI5", "space_group": "I4mm", "property": "Bader charges", "method": {"name": "r²SCAN+rVV10, with Bader's analysis of the density", "program": "our DFT code", "known_error": "In our tests on over 100 crystals, our DFT code's and VASP's mean charges of an element differed by 0.01 e in the median, and by about 0.3 e at most, in perchlorates, where our DFT code's match a calculation with all the electrons."}, "notes": ["Sites are numbered by element in the order of the structure's list, and are given only where an element's atoms differ by 0.05 e or more.", "A Bader charge is not an oxidation state: in a salt it's usually smaller, and in an alloy it also counts how the atoms share the space.", "Our own script averages the atoms' charges, and gives any maximum of the density on a bond between two like atoms of a non-metal or metalloid to those atoms.", "The values leave out spin–orbit coupling.", "The remaining notes are on the crystal's structure and ground state.", "The gap of a halide in r²SCAN+rVV10 is typically 25 to 35% too narrow, by our tests.", "With spin–orbit coupling a gap in r²SCAN+rVV10 is usually too narrow, so it needn't be nearer the real one than the gap without."], "values": {"mean_charges_e": {"Cs": 0.85, "In": 1.17, "I": -0.57}, "charges_of_unlike_sites_e": {"I1": -0.52, "I2": -0.59}, "mean_basin_volumes_Å3": {"Cs": 42.1, "In": 19.7, "I": 52.6}}, "structure": {"cell": {"a": 8.573, "c": 10.824}, "sites": [["Cs", "4b", 0, 0.5, 0], ["In", "2a", 0, 0, 0.203], ["I", "2a", 0, 0, 0.95], ["I", "8c", 0.2328, 0.2328, 0.2542]], "relaxed_in": "r²SCAN+rVV10", "starting_structure": "a guess, made by putting other elements into a known structure and scaling its cell"}, "ground_state": {"method": "r²SCAN+rVV10", "program": "our DFT code", "energy_above_hull_meV_per_atom": 33, "magnetic_order": "none"}, "notes_on_the_results": {"notes": ["The basins leave out 8% of the cell, where the density is under 0.001 electrons per bohr³."]}, "run_times": {"this_property": ["Our DFT code, r²SCAN+rVV10 single point with Bader charges (8 atoms, 5×5×5 k-mesh): 42 s on 4 vCPUs (Intel Xeon)."]}}